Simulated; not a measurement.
{"material": "amorphous Si₄₉Y₃₇La₁₄ oxide", "family": "silicate, aluminate and oxynitride glasses", "design": {"Al": 0, "Mg": 0, "Sr": 0, "La": 14, "Y": 37, "Sc": 0, "Ta": 0, "Ti": 0, "nitrogen": 0}, "nominal_atomic_percent": {"Si": 17.85, "Y": 13.48, "La": 5.1, "O": 63.57}, "method": "One small cell of this glass, which a learned potential quenched from the melt. r²SCAN in the DFT code relaxed the atoms without spin, in a cell whose volume the potential had set, and HSE06 was run on the result. A gap lies between a cell's highest filled and lowest empty levels at Γ, so tail and defect states count. The formation energy is from the elements' crystals and O₂ and N₂ molecules, with no correction. The quench is many orders of magnitude faster than any real melt's, and the glass has no hydrogen or pores, so a deposited film may be denser or lighter. This composition may crystallise or unmix when it is really melted.", "check_against_measurements": "None of these values has been checked against measurements.", "atoms_in_the_cell": {"La": 4, "O": 49, "Si": 14, "Y": 10}, "shows_crystalline_order": false, "formation_energy_ev_per_atom": -3.369, "r2scan_gap_ev": 4.659, "hse06_gap_ev": 5.787, "relaxation": {"converged": true, "steps": 7, "energy_change_ev": -0.105, "largest_force_left_ev_per_angstrom": 0.05}, "structure_from_the_learned_potential": {"cubic_cell_side_angstrom": 10.234, "positions_angstrom": {"La": [[5.52, 2.892, 5.36], [7.732, 6.898, 7.447], [6.02, 7.106, 3.627], [9.884, 2.456, 1.933]], "O": [[9.971, 7.992, 1.982], [0.985, 2.893, 7.032], [7.33, 1.011, 9.685], [1.077, 5.084, 8.786], [8.758, 1.327, 6.63], [8.716, 4.849, 7.666], [2.853, 0.865, 6.067], [1.769, 0.699, 9.159], [10.106, 0.337, 0.962], [6.545, 10.163, 7.324], [7.713, 9.061, 3.061], [3.864, 6.909, 4.352], [9.5, 4.898, 0.577], [6.842, 1.368, 2.385], [4.241, 3.375, 9.471], [4.106, 4.318, 6.948], [1.865, 2.748, 0.964], [7.214, 3.721, 0.429], [7.24, 6.433, 1.147], [5.651, 5.6, 8.61], [10.025, 2.256, 9.55], [5.317, 4.652, 3.861], [2.341, 8.697, 1.675], [3.638, 0.743, 1.634], [8.281, 4.524, 2.728], [8.462, 8.907, 5.982], [3.887, 7.808, 8.73], [6.875, 0.579, 4.92], [7.487, 3.848, 5.184], [9.161, 0.909, 3.69], [1.399, 6.414, 0.731], [6.18, 3.032, 7.717], [4.953, 8.585, 1.843], [1.352, 7.003, 3.447], [2.671, 4.768, 3.458], [10.033, 3.746, 4.539], [8.903, 6.156, 4.826], [1.986, 6.015, 5.81], [1.075, 9.603, 4.868], [9.565, 9.775, 8.851], [6.775, 8.586, 9.426], [6.053, 7.055, 5.985], [3.13, 8.605, 6.28], [4.113, 3.026, 2.284], [4.918, 0.352, 9.358], [4.458, 5.712, 1.638], [3.607, 9.667, 3.863], [1.736, 1.851, 3.327], [9.513, 7.088, 9.394]], "Si": [[2.672, 9.717, 5.205], [5.072, 4.1, 8.266], [2.464, 6.157, 4.29], [1.26, 7.522, 1.876], [7.936, 4.975, 1.16], [0.193, 0.648, 9.61], [7.774, 0.108, 6.254], [6.419, 10.124, 8.95], [2.748, 2.07, 2.112], [8.634, 4.586, 4.35], [0.234, 5.901, 9.902], [7.614, 0.427, 3.42], [4.153, 4.62, 2.752], [3.67, 9.446, 2.255]], "Y": [[0.57, 1.631, 5.303], [8.294, 2.806, 8.299], [9.646, 8.312, 4.189], [8.7, 8.795, 0.423], [2.016, 3.031, 8.982], [0.367, 4.836, 6.599], [4.077, 6.663, 6.802], [5.675, 2.061, 0.642], [3.285, 9.799, 8.131], [5.154, 7.079, 0.099]]}}, "structure_relaxed_by_dft": {"cubic_cell_side_angstrom": 10.234, "positions_angstrom": {"La": [[5.513, 2.927, 5.337], [7.726, 6.919, 7.457], [6.072, 7.107, 3.687], [9.875, 2.444, 1.917]], "O": [[9.994, 8.012, 1.986], [0.945, 2.911, 7.037], [7.326, 1.008, 9.676], [1.073, 5.053, 8.812], [8.756, 1.328, 6.617], [8.718, 4.879, 7.636], [2.831, 0.916, 6.063], [1.722, 0.701, 9.144], [10.089, 0.327, 0.972], [6.563, 10.145, 7.321], [7.73, 9.053, 3.068], [3.888, 6.932, 4.324], [9.493, 4.879, 0.584], [6.909, 1.356, 2.353], [4.248, 3.355, 9.446], [4.093, 4.317, 6.935], [1.871, 2.75, 0.972], [7.196, 3.734, 0.423], [7.237, 6.436, 1.134], [5.622, 5.614, 8.588], [9.995, 2.246, 9.559], [5.369, 4.679, 3.788], [2.371, 8.656, 1.698], [3.601, 0.719, 1.616], [8.242, 4.525, 2.734], [8.478, 8.923, 5.957], [3.829, 7.782, 8.757], [6.868, 0.588, 4.9], [7.479, 3.866, 5.194], [9.187, 0.88, 3.713], [1.405, 6.403, 0.729], [6.188, 3.056, 7.7], [4.979, 8.595, 1.856], [1.356, 6.958, 3.439], [2.715, 4.746, 3.515], [10.012, 3.789, 4.567], [8.833, 6.191, 4.801], [1.991, 6.066, 5.808], [1.119, 9.592, 4.891], [9.542, 9.754, 8.868], [6.763, 8.58, 9.414], [6.04, 7.038, 5.991], [3.213, 8.661, 6.299], [4.126, 2.988, 2.327], [4.924, 0.348, 9.336], [4.378, 5.642, 1.558], [3.631, 9.705, 3.876], [1.735, 1.854, 3.34], [9.525, 7.075, 9.403]], "Si": [[2.71, 9.756, 5.228], [5.062, 4.104, 8.245], [2.498, 6.163, 4.291], [1.27, 7.5, 1.887], [7.929, 4.98, 1.162], [0.157, 0.635, 9.623], [7.767, 0.111, 6.235], [6.424, 10.119, 8.939], [2.749, 2.055, 2.124], [8.615, 4.61, 4.344], [0.233, 5.882, 9.921], [7.641, 0.419, 3.422], [4.155, 4.605, 2.731], [3.68, 9.433, 2.276]], "Y": [[0.561, 1.627, 5.322], [8.308, 2.837, 8.263], [9.676, 8.343, 4.183], [8.685, 8.766, 0.431], [1.999, 3.012, 8.984], [0.38, 4.857, 6.604], [4.063, 6.673, 6.82], [5.696, 2.061, 0.627], [3.254, 9.766, 8.19], [5.134, 7.059, 0.097]]}}, "run_times": ["a learned potential's quench at 7 K/ps in LAMMPS, 4 melts to a run, 4 runs (398 to 401 atoms): 2,541 to 4,513 s each on 4 vCPUs (AMD EPYC, Intel Xeon).", "a learned potential's quench of 6 small cells in LAMMPS (77 atoms): 231 s on 4 vCPUs (AMD EPYC).", "r²SCAN relaxation, 6 runs (77 to 82 atoms): 21 to 130 s each on 16 vCPUs (AMD EPYC, Intel Xeon).", "r²SCAN single point, 6 runs (77 to 82 atoms): 6 to 14 s each on 16 vCPUs (AMD EPYC, Intel Xeon).", "HSE06 single point, 6 runs (77 to 82 atoms): 18 to 39 s each on 16 vCPUs (AMD EPYC, Intel Xeon)."]}